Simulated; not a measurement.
{"material": "Fd-3m HfW₂(100) on Pnma Sb₂S₃(100)", "family": "metals on semiconductors and insulators", "design": {"substrate": "Sb2S3", "film": "HfW2", "fit": 1}, "method": "One abrupt interface between two stoichiometric slabs in vacuum, at 0 K, with the film strained to the substrate. Indices are on the axes of each space group's standard setting. Each crystal was relaxed beforehand in r²SCAN+rVV10 in VASP. The learned potential PET-MAD ranked its faces and endings, and with D3 chose the arrangement, and but for magnetic metals and some other magnets set the film's thinning and inner displacements and each slab's far face, which DFT holds as they are. r²SCAN+rVV10 in our DFT code (PAW, 480 eV, dipole correction) relaxed up to 6 Å on each side of the interface, and the same atoms of each slab alone, for up to three pairs of endings. The values are those of the pair with the highest work of separation less the cost of its two cuts, which is the potential's less what the bare slabs gain in DFT. Band edges are those of the unstrained bulk crystals in HSE06, plus any spin–orbit shift from r²SCAN in VASP, lined up by the atoms' potentials in each slab's middle, and followed to the interface along any field there.", "check_against_measurements": {"summary": "The barriers were compared with published measurements on 249 pairs, whatever face was measured and with a pair's two barriers related by its measured gap, and were 0.45 eV off for electrons and 0.53 for holes (root mean square), with the largest misses on wide gaps. Their differences between two substrates under one metal beat predicting none, though for electrons only narrowly without the gaps of over 5 eV, but those between two metals on one substrate didn't: they were 0.44 eV off against 0.38, though 70% of those measured at 0.2 eV or more had the right sign. The works were compared with those of 62 pairs, mostly from liquid drops on ceramics or glass and then raised by 28% (the median by which the solid metals' calculated surface energies exceed their liquids' measured surface tensions), and were 0.76 J/m² too high on average, most of all on nitrides, SiC and diamond, and their differences were worse than predicting none (1.04 against 0.54 J/m²). The dipole is unchecked. Where two metals' barriers were calculated to differ by 0.65 eV or more, the measured difference was typically a third of that, so a ranking of metals is the calculation's, and may not hold in real contacts. The 25 electron barriers that were calculated at 0.6 eV or less, with 1.5 eV or more for holes, were 0.5 eV too low on average. About a fifth of the library was added after this comparison: most of its magnets, ordered alloys and semimetals, every crystal of over 24 atoms, and those with Pr, Nd or a noble gas. Eleven electron barriers with those metals, seven of them Cr's, were then 0.77 eV off, or 0.43 without Cr on BN, which was 2.2 eV too low. Three more were stopped unfinished.", "properties": {"electron barrier": {"bar": "missed, with an error in a change of substrate of 0.63 eV, against a bar of 0.40 and 1.31 for predicting no change", "least_change_taken_as_resolved": "0.65 eV"}, "hole barrier": {"bar": "missed, with an error in a change of substrate of 0.80 eV, against a bar of 0.40 and 1.71 for predicting no change", "least_change_taken_as_resolved": "0.8 eV"}}, "failed": {"a barrier's change between two metals on one substrate": "an error of 0.44 eV, against a bar of 0.40 and 0.38 for predicting no change", "work of separation": "an error in a change of 1.04 J/m², against a bar of 0.45 and 0.54 for predicting no change"}}, "known_limit": "Against measurements of liquid metals on crystals with a gap, this method's works of separation did worse than predicting no change. They are those of ideal, clean faces, and can be many times the measured ones, above all on diamond, SiC and nitrides.", "warnings": ["Nothing tests how far the two crystals would react in time, or whether this interface could be grown. Other faces, endings or oxygen contents can give very different values."], "caution": "Some of these results are doubtful; see the notes after them.", "substrate": {"formula": "Sb2S3", "space_group": "Pnma", "lattice_lengths_A": [11.443, 3.839, 11.22], "face": "(100)", "cells_in_the_ending": 1, "outer_planes_before_relaxing": "S, SbS at 0.8 Å, SbS at 1.9 Å, SbS at 2.8 Å", "on_the_relaxed_bare_face": "each element's outermost atom lies at a depth of 0.0 Å for S and 0.7 Å for Sb", "hse06_gap_eV": 1.78, "r2scan_rvv10_gap_without_spin_orbit_coupling_eV": 1.47, "spin_orbit_coupling_included": true, "bare_ionisation_energy_eV": 5.78, "bare_electron_affinity_eV": 4.0}, "film": {"formula": "HfW2", "space_group": "Fd-3m", "lattice_lengths_A": [7.558, 7.558, 7.558], "face": "(100)", "cells_in_the_ending": 1, "outer_planes_before_relaxing": "Hf, W₂ at 0.9 Å, Hf at 1.9 Å, W₂ at 2.8 Å", "on_the_relaxed_bare_face": "each element's outermost atom lies at a depth of 0.0 Å for Hf and 0.7 Å for W", "note": "The lattice lengths are the unstrained crystal's, and the bare levels the strained film's.", "bare_work_function_eV": 3.91}, "fit": "3 cells of HfW₂(100) on 2 of Sb₂S₃(100), with [001] along [010], in 86.1 Å² and 143 atoms; the film is strained by +1.6% and −1.0% in the plane and −0.1% along its normal", "values": {"electron_barrier_eV": 0.62, "hole_barrier_eV": 1.16, "work_of_separation_J_per_m2": 3.66, "shortest_distance_across_A": 2.33, "interface_dipole_eV": -0.72}, "standard_errors": {}, "definitions": {"electron_barrier_eV": "The substrate's conduction edge less the Fermi level.", "hole_barrier_eV": "The Fermi level less the substrate's valence edge.", "work_of_separation_J_per_m2": "The energy to part the interface into two relaxed slabs, with the film still strained.", "shortest_distance_across_A": "The shortest distance between an atom of the substrate and one of the film.", "interface_dipole_eV": "How far joining raises the film's levels against the substrate's, from where a common vacuum level puts them."}, "search": ["the learned potential PET-MAD, with D3's dispersion, relaxed 32 placings of 2 pairs of endings, and has a work of separation of 3.65 J/m² for this one", "Sb₂S₃ ends, before relaxing and in one cell of its face, in S, SbS at 0.8 Å, SbS at 1.9 Å, SbS at 2.8 Å", "HfW₂ ends, before relaxing and in one cell of its face, in Hf, W₂ at 0.9 Å, Hf at 1.9 Å, W₂ at 2.8 Å"], "other_endings": ["in the same DFT with HfW₂ ending in W₂, Hf at 0.9 Å, W₂ at 1.9 Å, Hf at 2.8 Å, which ranks 0.61 J/m² behind: electron barrier 0.55 eV, hole barrier 1.24 eV, dipole −0.38 eV and work of separation 3.05 J/m², with a bare work function of 4.16 eV for HfW₂ and W–S nearest across (its joined cell's furthest atom, of S, moved 2.72 Å; less sure, for a rearranged joined cell and the start of a reaction or of mixing)"], "bonding": "shortest distance across 2.33 Å (W–S, the film's atom first); contacts within 1.17 times their covalent radii and 0.7 Å of both atoms' shortest: W–S 11.6 per nm² at 2.33–2.71 Å, Hf–S 12.8 per nm² at 2.48–2.87 Å, W–Sb 4.6 per nm² at 2.73–3.04 Å, Hf–Sb 3.5 per nm² at 2.88–3.05 Å", "structure": {"cell_A": [[-7.678, 0.0, 0.0], [-3.839, -11.22, 0.0], [0.0, 0.0, 50.4]], "symbols": "S Sb S S Sb Sb S S Sb S S Sb S S Sb Sb S S Sb S S Sb S S Sb Sb S S Sb S S Sb S S Sb Sb S S Sb S S Sb S S Sb Sb S S Sb S S Sb S S Sb Sb S S Sb S S Sb S S Sb Sb S S Sb S S Sb S S Sb Sb S S Sb S W W Hf W W Hf W W Hf W W Hf W W Hf W W Hf W W Hf W W Hf W W Hf W W Hf W W Hf W W Hf W W Hf W W Hf W W Hf W W Hf W W Hf W W Hf W W Hf W W Hf W W Hf", "substrate_atoms": 80, "positions_from_the_learned_potential_A": [[-6.73, -9.14, 7.53], [-4.81, -10.79, 8.22], [-4.81, -6.27, 8.27], [-6.72, -1.45, 9.35], [-6.73, -7.39, 9.46], [-4.8, -3.62, 10.21], [-4.8, -9.91, 10.49], [-6.72, -4.97, 11.24], [-6.73, -0.42, 11.58], [-4.8, -2.2, 12.26], [-6.72, -7.75, 13.26], [-4.8, -6.0, 13.91], [-4.8, -10.54, 14.19], [-6.72, -4.24, 15.03], [-6.72, -9.27, 15.28], [-4.8, -1.95, 15.93], [-4.8, -6.98, 16.18], [-6.72, -0.68, 17.03], [-6.72, -5.22, 17.3], [-4.8, -3.47, 17.95], [-6.72, -9.08, 18.98], [-4.8, -10.83, 19.63], [-4.8, -6.29, 19.91], [-6.72, -1.37, 20.76], [-6.72, -7.56, 21.0], [-4.8, -3.66, 21.66], [-4.8, -9.85, 21.9], [-6.72, -4.93, 22.75], [-6.72, -0.39, 23.02], [-4.8, -2.14, 23.67], [-7.2, -7.48, 24.77], [-5.66, -5.53, 25.11], [-5.05, -10.39, 25.99], [-7.3, -4.27, 26.34], [-6.99, -9.03, 26.72], [-4.94, -1.08, 27.44], [-5.05, -7.46, 28.06], [-7.24, -9.36, 29.79], [-7.06, -5.34, 29.89], [-7.36, -1.54, 29.75], [-10.57, -9.14, 7.53], [-8.65, -10.79, 8.22], [-8.65, -6.27, 8.27], [-2.88, -1.45, 9.35], [-2.89, -7.39, 9.46], [-8.64, -3.62, 10.21], [-8.64, -9.91, 10.49], [-2.88, -4.97, 11.24], [-2.89, -0.42, 11.58], [-0.97, -2.2, 12.26], [-2.88, -7.75, 13.26], [-8.64, -6.0, 13.91], [-8.64, -10.54, 14.19], [-2.88, -4.24, 15.03], [-10.56, -9.27, 15.28], [-0.96, -1.95, 15.93], [-8.64, -6.98, 16.18], [-2.88, -0.68, 17.03], [-2.88, -5.22, 17.3], [-8.64, -3.47, 17.95], [-10.56, -9.08, 18.98], [-8.64, -10.83, 19.63], [-8.64, -6.29, 19.91], [-2.88, -1.37, 20.76], [-2.88, -7.56, 21.0], [-8.64, -3.66, 21.66], [-8.64, -9.85, 21.9], [-2.88, -4.93, 22.75], [-2.88, -0.39, 23.02], [-0.96, -2.14, 23.67], [-2.99, -7.48, 25.1], [-9.07, -6.08, 26.6], [-8.55, -10.64, 25.58], [-3.1, -4.32, 26.37], [-3.33, -8.96, 27.02], [-2.27, -2.46, 27.71], [-3.04, -5.69, 29.71], [-10.52, -8.99, 30.41], [-4.71, -3.13, 29.52], [-2.78, -1.21, 30.48], [-4.48, -1.19, 42.87], [-10.41, -10.42, 42.87], [-1.69, -0.19, 42.02], [-8.41, -10.47, 41.15], [-6.49, -1.13, 41.15], [-3.61, -2.07, 40.21], [-8.41, -8.61, 39.25], [-6.49, -10.48, 39.26], [-5.53, -0.2, 38.32], [-4.57, -3.0, 37.36], [-2.65, -1.13, 37.36], [-7.45, -9.55, 36.42], [-4.58, -1.14, 35.47], [-10.32, -10.48, 35.48], [-1.7, -0.2, 34.55], [-8.4, -10.47, 33.58], [-6.46, -1.12, 33.56], [-3.67, -2.1, 32.71], [-8.41, -8.55, 31.73], [-6.42, -10.45, 31.8], [-5.41, -0.16, 30.69], [-8.32, -4.93, 42.87], [-2.73, -2.94, 42.87], [-5.53, -3.93, 42.02], [-8.41, -2.99, 41.15], [-2.65, -4.87, 41.15], [-7.45, -5.81, 40.21], [-0.73, -1.13, 39.25], [-6.49, -3.0, 39.26], [-1.69, -3.94, 38.32], [-8.41, -6.74, 37.36], [-6.49, -4.87, 37.36], [-7.45, -2.07, 36.42], [-8.42, -4.87, 35.47], [-2.66, -3.01, 35.46], [-5.55, -3.96, 34.49], [-8.4, -3.0, 33.57], [-2.65, -4.86, 33.53], [-7.49, -5.83, 32.7], [-0.74, -1.03, 31.79], [-6.51, -3.02, 31.63], [-1.75, -3.78, 30.76], [-4.48, -8.67, 42.87], [-6.57, -6.68, 42.87], [-9.37, -7.67, 42.02], [-4.57, -6.73, 41.15], [-6.49, -8.61, 41.15], [-3.61, -9.55, 40.21], [-4.57, -4.87, 39.25], [-2.65, -6.74, 39.26], [-5.53, -7.68, 38.32], [-4.57, -10.48, 37.36], [-10.33, -8.61, 37.36], [-3.61, -5.81, 36.42], [-4.56, -8.6, 35.48], [-6.49, -6.73, 35.47], [-9.38, -7.68, 34.53], [-4.55, -6.73, 33.54], [-6.46, -8.57, 33.6], [-3.64, -9.59, 32.73], [-4.62, -4.9, 31.57], [-2.56, -6.78, 31.71], [-5.42, -7.73, 30.65]], "relaxed_positions_A": [[-6.73, -9.14, 7.53], [-4.81, -10.79, 8.22], [-4.81, -6.27, 8.27], [-6.72, -1.45, 9.35], [-6.73, -7.39, 9.46], [-4.8, -3.62, 10.21], [-4.8, -9.91, 10.49], [-6.72, -4.97, 11.24], [-6.73, -0.42, 11.58], [-4.8, -2.2, 12.26], [-6.72, -7.75, 13.26], [-4.8, -6.0, 13.91], [-4.8, -10.54, 14.19], [-6.72, -4.24, 15.03], [-6.72, -9.27, 15.28], [-4.8, -1.95, 15.93], [-4.8, -6.98, 16.18], [-6.72, -0.68, 17.03], [-6.72, -5.22, 17.3], [-4.8, -3.47, 17.95], [-6.72, -9.08, 18.98], [-4.8, -10.83, 19.63], [-4.8, -6.29, 19.91], [-6.72, -1.37, 20.76], [-6.72, -7.56, 21.0], [-4.8, -3.66, 21.66], [-4.8, -9.85, 21.9], [-6.72, -4.93, 22.75], [-6.72, -0.39, 23.02], [-4.8, -2.14, 23.67], [-7.25, -7.5, 24.77], [-5.71, -5.57, 25.17], [-5.05, -10.4, 25.94], [-7.36, -4.31, 26.36], [-7.01, -9.08, 26.68], [-4.96, -1.14, 27.45], [-5.06, -7.49, 28.12], [-7.28, -9.45, 29.82], [-7.1, -5.42, 29.95], [-7.32, -1.42, 29.75], [-10.57, -9.14, 7.53], [-8.65, -10.79, 8.22], [-8.65, -6.27, 8.27], [-2.88, -1.45, 9.35], [-2.89, -7.39, 9.46], [-8.64, -3.62, 10.21], [-8.64, -9.91, 10.49], [-2.88, -4.97, 11.24], [-2.89, -0.42, 11.58], [-0.97, -2.2, 12.26], [-2.88, -7.75, 13.26], [-8.64, -6.0, 13.91], [-8.64, -10.54, 14.19], [-2.88, -4.24, 15.03], [-10.56, -9.27, 15.28], [-0.96, -1.95, 15.93], [-8.64, -6.98, 16.18], [-2.88, -0.68, 17.03], [-2.88, -5.22, 17.3], [-8.64, -3.47, 17.95], [-10.56, -9.08, 18.98], [-8.64, -10.83, 19.63], [-8.64, -6.29, 19.91], [-2.88, -1.37, 20.76], [-2.88, -7.56, 21.0], [-8.64, -3.66, 21.66], [-8.64, -9.85, 21.9], [-2.88, -4.93, 22.75], [-2.88, -0.39, 23.02], [-0.96, -2.14, 23.67], [-3.07, -7.46, 25.09], [-9.2, -6.05, 26.63], [-8.58, -10.65, 25.55], [-3.13, -4.24, 26.29], [-3.35, -8.96, 27.01], [-2.33, -2.45, 27.79], [-2.9, -5.66, 29.66], [-10.53, -8.96, 30.44], [-4.89, -3.4, 29.34], [-2.82, -1.31, 30.52], [-4.47, -1.17, 42.9], [-10.4, -10.4, 42.9], [-1.68, -0.17, 42.05], [-8.4, -10.45, 41.18], [-6.49, -1.11, 41.18], [-3.6, -2.05, 40.24], [-8.41, -8.59, 39.28], [-6.48, -10.46, 39.29], [-5.52, -0.18, 38.35], [-4.57, -2.98, 37.39], [-2.65, -1.11, 37.39], [-7.44, -9.53, 36.45], [-4.57, -1.11, 35.51], [-10.32, -10.47, 35.51], [-1.7, -0.19, 34.58], [-8.4, -10.43, 33.61], [-6.45, -1.12, 33.58], [-3.65, -2.07, 32.81], [-8.41, -8.51, 31.75], [-6.42, -10.46, 31.85], [-5.36, -0.13, 30.69], [-8.31, -4.91, 42.9], [-2.72, -2.92, 42.9], [-5.52, -3.91, 42.05], [-8.4, -2.97, 41.18], [-2.65, -4.85, 41.18], [-7.44, -5.79, 40.24], [-0.73, -1.11, 39.28], [-6.48, -2.98, 39.29], [-1.68, -3.92, 38.35], [-8.41, -6.72, 37.39], [-6.49, -4.85, 37.39], [-7.44, -2.05, 36.45], [-8.4, -4.85, 35.5], [-2.64, -2.99, 35.5], [-5.54, -3.93, 34.54], [-8.4, -2.98, 33.59], [-2.66, -4.84, 33.57], [-7.48, -5.79, 32.78], [-0.71, -0.98, 31.78], [-6.48, -2.99, 31.67], [-1.82, -3.75, 30.81], [-4.47, -8.65, 42.9], [-6.56, -6.66, 42.9], [-9.36, -7.65, 42.05], [-4.56, -6.71, 41.18], [-6.49, -8.59, 41.18], [-3.6, -9.53, 40.24], [-4.57, -4.85, 39.28], [-2.64, -6.72, 39.29], [-5.52, -7.66, 38.35], [-4.57, -10.46, 37.39], [-10.32, -8.59, 37.39], [-3.61, -5.79, 36.45], [-4.56, -8.57, 35.5], [-6.48, -6.71, 35.5], [-9.38, -7.66, 34.55], [-4.55, -6.71, 33.58], [-6.47, -8.56, 33.62], [-3.61, -9.56, 32.78], [-4.63, -4.91, 31.6], [-2.6, -6.75, 31.69], [-5.45, -7.78, 30.7]], "largest_force_eV_per_A": 0.057}, "notes_on_the_results": {"warnings": ["The joined cell has rearranged, moving an atom of S in Sb₂S₃ by 5.2 Å, and another search could end elsewhere.", "The crystals have begun to react or mix, and the values include that. These atoms have lost at least half of their shortest bonds to their own crystal, and are bonded to the other: 2 Sb of Sb₂S₃ (from S to Hf) and 4 S of Sb₂S₃ (from Sb to W)."]}, "run_times": ["structure search with the learned potential PET-MAD and D3 (143 atoms): 540 s on 16 vCPUs (AMD EPYC).", "r²SCAN+rVV10 potentials and edges of a bulk crystal in our DFT code (20 atoms): 6 s on 16 vCPUs (AMD EPYC).", "HSE06 band edges of a bulk crystal in our DFT code (20 atoms): 18 s on 16 vCPUs (AMD EPYC).", "r²SCAN+rVV10 relaxation of a slab in our DFT code, 5 runs (63 to 143 atoms): 47 to 945 s each on 16 vCPUs (AMD EPYC, Intel Xeon).", "r²SCAN+rVV10 single point of a slab in our DFT code, 2 runs (143 atoms): 522 to 535 s each on 60 vCPUs (Intel Xeon).", "r²SCAN+rVV10 single point of a slab in our DFT code, 3 runs (63 to 80 atoms): 105 to 325 s each on 16 vCPUs (AMD EPYC, Intel Xeon)."]}